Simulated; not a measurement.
{"material": "amorphous Si₉₁Mg₉ oxynitride with 16% N", "family": "silicate, aluminate and oxynitride glasses", "design": {"Al": 0, "Mg": 9, "Sr": 0, "La": 0, "Y": 0, "Sc": 0, "Ta": 0, "Ti": 0, "nitrogen": 16}, "nominal_atomic_percent": {"Si": 32.87, "Mg": 3.25, "O": 53.66, "N": 10.22}, "method": "One small cell of this glass, which a learned potential quenched from the melt. r²SCAN in the DFT code relaxed the atoms without spin, in a cell whose volume the potential had set, and HSE06 was run on the result. A gap lies between a cell's highest filled and lowest empty levels at Γ, so tail and defect states count. The formation energy is from the elements' crystals and O₂ and N₂ molecules, with no correction. The quench is many orders of magnitude faster than any real melt's, and the glass has no hydrogen or pores, so a deposited film may be denser or lighter. This composition may crystallise, unmix or lose nitrogen when it is really melted.", "check_against_measurements": "None of these values has been checked against measurements.", "atoms_in_the_cell": {"Mg": 3, "N": 8, "O": 43, "Si": 26}, "shows_crystalline_order": false, "formation_energy_ev_per_atom": -2.526, "r2scan_gap_ev": 3.836, "hse06_gap_ev": 4.794, "relaxation": {"converged": true, "steps": 5, "energy_change_ev": -0.091, "largest_force_left_ev_per_angstrom": 0.05}, "structure_from_the_learned_potential": {"cubic_cell_side_angstrom": 10.284, "positions_angstrom": {"Mg": [[1.309, 1.359, 6.941], [3.639, 5.477, 9.131], [2.264, 4.543, 6.833]], "N": [[2.133, 7.116, 2.525], [10.061, 7.035, 7.062], [1.558, 2.429, 0.867], [7.404, 6.818, 8.129], [10.093, 10.078, 6.622], [9.036, 6.546, 10.231], [7.612, 7.319, 5.502], [2.237, 8.64, 7.778]], "O": [[7.53, 7.154, 1.945], [2.6, 2.882, 5.94], [10.205, 4.137, 9.942], [5.206, 9.366, 1.164], [7.47, 2.743, 3.682], [2.222, 4.224, 8.739], [8.792, 5.217, 5.159], [4.048, 1.367, 0.418], [10.159, 2.638, 3.03], [5.871, 8.33, 3.53], [2.115, 9.891, 0.1], [4.873, 6.677, 1.839], [7.948, 4.019, 8.426], [9.948, 8.279, 1.991], [5.022, 1.994, 4.852], [7.522, 0.531, 5.097], [1.991, 1.68, 8.873], [2.789, 5.416, 0.898], [6.521, 0.849, 9.99], [7.424, 9.401, 7.227], [5.133, 7.991, 6.893], [2.858, 0.451, 5.517], [1.273, 9.385, 3.777], [8.355, 4.037, 1.516], [3.731, 9.711, 3.277], [0.131, 2.861, 7.918], [0.06, 7.19, 4.372], [6.061, 0.655, 2.981], [6.327, 5.668, 3.803], [4.373, 9.708, 9.031], [8.908, 1.568, 9.531], [8.183, 1.736, 7.099], [5.465, 5.011, 8.929], [3.241, 6.168, 7.183], [9.893, 8.551, 8.893], [3.311, 7.575, 10.11], [8.35, 1.338, 1.688], [2.568, 1.904, 3.438], [6.429, 4.941, 6.419], [8.205, 9.311, 0.434], [3.054, 8.1, 5.275], [0.101, 5.494, 1.896], [1.951, 4.235, 3.074]], "Si": [[1.668, 5.487, 2.141], [8.041, 0.642, 0.269], [0.745, 7.998, 3.134], [6.531, 1.528, 4.261], [6.793, 7.927, 6.916], [8.401, 0.232, 6.484], [9.057, 7.127, 8.59], [5.094, 0.201, 10.275], [5.234, 9.597, 2.765], [2.457, 1.221, 0.107], [8.811, 2.626, 8.272], [6.183, 6.928, 2.778], [9.388, 5.031, 0.699], [8.69, 7.875, 1.056], [9.301, 6.772, 5.538], [0.429, 8.692, 7.454], [8.607, 2.724, 2.489], [6.766, 5.151, 8.054], [3.377, 6.923, 1.337], [1.453, 2.74, 2.567], [3.361, 1.931, 4.882], [2.715, 9.459, 4.483], [2.931, 8.974, 9.303], [7.191, 5.655, 5.182], [1.154, 3.18, 9.379], [3.484, 7.706, 6.791]]}}, "structure_relaxed_by_dft": {"cubic_cell_side_angstrom": 10.284, "positions_angstrom": {"Mg": [[1.302, 1.339, 6.946], [3.641, 5.448, 9.182], [2.406, 4.508, 6.839]], "N": [[2.116, 7.104, 2.518], [10.02, 7.068, 7.053], [1.565, 2.457, 0.848], [7.395, 6.818, 8.143], [10.098, 10.082, 6.627], [9.055, 6.55, 10.236], [7.589, 7.332, 5.52], [2.228, 8.643, 7.785]], "O": [[7.552, 7.159, 1.95], [2.612, 2.857, 5.927], [10.203, 4.135, 9.938], [5.18, 9.359, 1.167], [7.488, 2.728, 3.69], [2.212, 4.228, 8.731], [8.773, 5.239, 5.14], [4.034, 1.369, 0.427], [10.166, 2.645, 3.018], [5.892, 8.328, 3.526], [2.104, 9.907, 0.1], [4.888, 6.694, 1.834], [7.925, 4.007, 8.413], [9.955, 8.304, 1.983], [5.029, 1.977, 4.836], [7.511, 0.499, 5.096], [1.993, 1.688, 8.855], [2.832, 5.417, 0.911], [6.505, 0.846, 10.002], [7.457, 9.403, 7.263], [5.127, 8.006, 6.903], [2.863, 0.438, 5.512], [1.283, 9.387, 3.771], [8.366, 4.037, 1.518], [3.757, 9.711, 3.291], [0.115, 2.841, 7.926], [0.028, 7.209, 4.359], [6.08, 0.65, 2.96], [6.329, 5.664, 3.796], [4.358, 9.715, 9.04], [8.883, 1.554, 9.513], [8.177, 1.752, 7.065], [5.453, 4.988, 8.937], [3.26, 6.179, 7.199], [9.881, 8.557, 8.908], [3.296, 7.583, 10.126], [8.351, 1.337, 1.685], [2.56, 1.88, 3.427], [6.408, 4.965, 6.426], [8.182, 9.312, 0.44], [3.04, 8.087, 5.284], [0.129, 5.465, 1.88], [1.98, 4.226, 3.077]], "Si": [[1.694, 5.473, 2.129], [8.024, 0.648, 0.267], [0.742, 7.999, 3.135], [6.546, 1.506, 4.251], [6.793, 7.946, 6.936], [8.404, 0.236, 6.49], [9.046, 7.134, 8.586], [5.077, 0.204, 10.281], [5.261, 9.59, 2.763], [2.447, 1.241, 0.089], [8.789, 2.625, 8.266], [6.199, 6.926, 2.781], [9.392, 5.028, 0.694], [8.7, 7.886, 1.051], [9.268, 6.787, 5.531], [0.405, 8.692, 7.463], [8.612, 2.724, 2.481], [6.747, 5.153, 8.064], [3.385, 6.939, 1.347], [1.46, 2.74, 2.556], [3.37, 1.909, 4.868], [2.724, 9.453, 4.484], [2.914, 8.98, 9.313], [7.174, 5.675, 5.19], [1.139, 3.181, 9.353], [3.485, 7.714, 6.803]]}}, "run_times": ["a learned potential's quench at 7 K/ps in LAMMPS, 4 melts to a run, 4 runs (396 to 404 atoms): 5,007 to 5,083 s each on 4 vCPUs (AMD EPYC).", "a learned potential's quench of 6 small cells in LAMMPS (80 atoms): 309 s on 4 vCPUs (AMD EPYC).", "r²SCAN relaxation, 6 runs (78 to 80 atoms): 28 to 64 s each on 16 vCPUs (AMD EPYC, Intel Xeon).", "r²SCAN single point, 6 runs (78 to 80 atoms): 4 to 19 s each on 16 vCPUs (AMD EPYC, Intel Xeon).", "HSE06 single point, 6 runs (78 to 80 atoms): 11 to 39 s each on 16 vCPUs (AMD EPYC, Intel Xeon)."]}